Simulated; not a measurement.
{"series": "Selective deposition: MoCl₅ [molybdenum pentachloride] on a layer of each inhibitor on bare NiSi(010), in the setting Pnma, whose b is the shortest axis", "what_changes": "the inhibitor", "about": "These values are gathered from the members' own records, and the series may have further members that aren't given here. A pair of members is compared in the methods that have both. The methods disagree on it if two put it in opposite orders, each by more than any stated margin, and it's otherwise too close to tell if one is within that margin. Signs are counted likewise. A percentage is null where the mean size is within the margin. Agreement between methods doesn't show that they're right.", "quantities": [{"quantity": "the whole precursor's adsorption energy on the full layer, in eV", "methods_and_checks": ["Plane-wave PAW DFT on slabs in the DFT code. Learned potentials proposed the structures, r²SCAN+rVV10 converged them, and any other method is a single point on those. Energies have no zero-point terms. Each member has the fastest of its searched reactions, by transition-state theory at 250 °C and 10 Pa, so the sort can change along the series. A product can fall back until its by-product leaves, or until a further step uses it up, which is assumed to take a second. An H atom that splits off an arriving molecule on a metal is assumed not to return. The layer is one packing in a small periodic cell, on an ideal slab, and a missing molecule repeats in every cell. A real layer has a range of gaps, and boundaries and dirt, and can spread aside to make room. A co-reactant can also change it, as by hydrolysing a silane's remaining ligands. So these numbers don't say whether a real film grows. No barrier in a layer has been checked against a measurement. Forty cases on layers were searched again, from another seed and with twice the effort. In r²SCAN+rVV10, 76 bound states moved by 0.06 eV on average (5% of the binding), and three were lower by 0.2 to 0.9 eV. 126 reactions' tops moved by 0.15 eV (13% of their mean distance from the gas's level): 12 were lower by 0.2 to 1.3 eV, and 14 higher by 0.2 to 1.0. So the fastest rate at 250 °C moved over a hundredfold on 17 of 75 faces. Both searches share their potentials and their rules for sites, and can miss the same path. These are calculated steps on ideal slabs, and no forecast of whether or where a film grows, even where the methods agree. A rule that we built on such steps called 22 of 50 published cases of selective deposition rightly (44%), where always saying “no selectivity” gets 25."], "members": [{"member": "BuSH [butanethiol]", "note": "It's held by a transfer of charge, with no bond, and so this depends on its coverage.", "r²SCAN+rVV10": -1.66, "rev-vdW-DF2": -1.3, "optB88-vdW": -1.61}, {"member": "SiMe₃(NMe₂) [(dimethylamino)trimethylsilane]", "r²SCAN+rVV10": -4.07, "rev-vdW-DF2": -3.36, "optB88-vdW": -3.49}, {"member": "aniline", "note": "It's held by a transfer of charge, with no bond, and so this depends on its coverage.", "r²SCAN+rVV10": -1.58, "rev-vdW-DF2": -1.28, "optB88-vdW": -1.56}], "agreement": {"margin": 0.1, "all methods": {"on_each_member's_sign": {"agree": 3, "disagree": 0}, "on_each_pair's_order": {"agree": 2, "disagree": 0, "too_close_to_tell": 1}}, "rev-vdW-DF2 against r²SCAN+rVV10": {"on_each_member's_sign": {"agree": 3, "disagree": 0}, "on_each_pair's_order": {"agree": 2, "disagree": 0, "too_close_to_tell": 1}, "mean_difference": 0.457, "mean_absolute_difference_as_percent_of_the_mean_size": 18.7, "mean_absolute_difference_in_changes_between_members_as_percent_of_their_mean_size": 16.5}, "optB88-vdW against r²SCAN+rVV10": {"on_each_member's_sign": {"agree": 3, "disagree": 0}, "on_each_pair's_order": {"agree": 2, "disagree": 0, "too_close_to_tell": 1}, "mean_difference": 0.217, "mean_absolute_difference_as_percent_of_the_mean_size": 8.9, "mean_absolute_difference_in_changes_between_members_as_percent_of_their_mean_size": 22.5}}}, {"quantity": "the energy of the fastest reaction's top on the full layer, from the reactants, in eV", "methods_and_checks": ["Plane-wave PAW DFT on slabs in the DFT code. Learned potentials proposed the structures, r²SCAN+rVV10 converged them, and any other method is a single point on those. Energies have no zero-point terms. Each member has the fastest of its searched reactions, by transition-state theory at 250 °C and 10 Pa, so the sort can change along the series. A product can fall back until its by-product leaves, or until a further step uses it up, which is assumed to take a second. An H atom that splits off an arriving molecule on a metal is assumed not to return. The layer is one packing in a small periodic cell, on an ideal slab, and a missing molecule repeats in every cell. A real layer has a range of gaps, and boundaries and dirt, and can spread aside to make room. A co-reactant can also change it, as by hydrolysing a silane's remaining ligands. So these numbers don't say whether a real film grows. No barrier in a layer has been checked against a measurement. Forty cases on layers were searched again, from another seed and with twice the effort. In r²SCAN+rVV10, 76 bound states moved by 0.06 eV on average (5% of the binding), and three were lower by 0.2 to 0.9 eV. 126 reactions' tops moved by 0.15 eV (13% of their mean distance from the gas's level): 12 were lower by 0.2 to 1.3 eV, and 14 higher by 0.2 to 1.0. So the fastest rate at 250 °C moved over a hundredfold on 17 of 75 faces. Both searches share their potentials and their rules for sites, and can miss the same path. These are calculated steps on ideal slabs, and no forecast of whether or where a film grows, even where the methods agree. A rule that we built on such steps called 22 of 50 published cases of selective deposition rightly (44%), where always saying “no selectivity” gets 25."], "members": [{"member": "BuSH [butanethiol]", "note": "[C₄H₉S]* + MoCl₅ → Cl* + [C₄H₉S]MoCl₄, where the inhibitor's group is in square brackets. Its top is a constrained structure, and no saddle. Somewhere on its path other bonds changed too, or an inhibitor was pushed up. Its products apart lie higher still.", "r²SCAN+rVV10": -0.34, "rev-vdW-DF2": 0.04, "optB88-vdW": -0.21}, {"member": "SiMe₃(NMe₂) [(dimethylamino)trimethylsilane]", "note": "MoCl₅ → MoCl₄* + Cl*. Somewhere on its path other bonds changed too, or an inhibitor was pushed up.", "r²SCAN+rVV10": -3.56, "rev-vdW-DF2": -3.15, "optB88-vdW": -3.26}, {"member": "aniline", "note": "MoCl₅ → MoCl₄* + Cl*. Its product has no bond to the surface, and may desorb.", "r²SCAN+rVV10": -0.91, "rev-vdW-DF2": -0.57, "optB88-vdW": -0.86}], "agreement": {"margin": 0.1, "all methods": {"on_each_member's_sign": {"agree": 2, "disagree": 0, "too_close_to_tell": 1}, "on_each_pair's_order": {"agree": 3, "disagree": 0}}, "rev-vdW-DF2 against r²SCAN+rVV10": {"on_each_member's_sign": {"agree": 2, "disagree": 0, "too_close_to_tell": 1}, "on_each_pair's_order": {"agree": 3, "disagree": 0}, "mean_difference": 0.377, "mean_absolute_difference_as_percent_of_the_mean_size": 23.5, "mean_absolute_difference_in_changes_between_members_as_percent_of_their_mean_size": 2.2}, "optB88-vdW against r²SCAN+rVV10": {"on_each_member's_sign": {"agree": 3, "disagree": 0}, "on_each_pair's_order": {"agree": 3, "disagree": 0}, "mean_difference": 0.16, "mean_absolute_difference_as_percent_of_the_mean_size": 10.0, "mean_absolute_difference_in_changes_between_members_as_percent_of_their_mean_size": 7.8}}}, {"quantity": "the whole precursor's adsorption energy on the layer with one molecule missing, in eV", "methods_and_checks": ["Plane-wave PAW DFT on slabs in the DFT code. Learned potentials proposed the structures, r²SCAN+rVV10 converged them, and any other method is a single point on those. Energies have no zero-point terms. Each member has the fastest of its searched reactions, by transition-state theory at 250 °C and 10 Pa, so the sort can change along the series. A product can fall back until its by-product leaves, or until a further step uses it up, which is assumed to take a second. An H atom that splits off an arriving molecule on a metal is assumed not to return. The layer is one packing in a small periodic cell, on an ideal slab, and a missing molecule repeats in every cell. A real layer has a range of gaps, and boundaries and dirt, and can spread aside to make room. A co-reactant can also change it, as by hydrolysing a silane's remaining ligands. So these numbers don't say whether a real film grows. No barrier in a layer has been checked against a measurement. Forty cases on layers were searched again, from another seed and with twice the effort. In r²SCAN+rVV10, 76 bound states moved by 0.06 eV on average (5% of the binding), and three were lower by 0.2 to 0.9 eV. 126 reactions' tops moved by 0.15 eV (13% of their mean distance from the gas's level): 12 were lower by 0.2 to 1.3 eV, and 14 higher by 0.2 to 1.0. So the fastest rate at 250 °C moved over a hundredfold on 17 of 75 faces. Both searches share their potentials and their rules for sites, and can miss the same path. These are calculated steps on ideal slabs, and no forecast of whether or where a film grows, even where the methods agree. A rule that we built on such steps called 22 of 50 published cases of selective deposition rightly (44%), where always saying “no selectivity” gets 25."], "members": [{"member": "BuSH [butanethiol]", "r²SCAN+rVV10": -2.11, "rev-vdW-DF2": -1.57, "optB88-vdW": -1.74}, {"member": "aniline", "r²SCAN+rVV10": -2.66, "rev-vdW-DF2": -2.03, "optB88-vdW": -2.25}], "agreement": {"margin": 0.1, "all methods": {"on_each_member's_sign": {"agree": 2, "disagree": 0}, "on_each_pair's_order": {"agree": 1, "disagree": 0}}, "rev-vdW-DF2 against r²SCAN+rVV10": {"on_each_member's_sign": {"agree": 2, "disagree": 0}, "on_each_pair's_order": {"agree": 1, "disagree": 0}, "mean_difference": 0.585, "mean_absolute_difference_as_percent_of_the_mean_size": 24.5, "mean_absolute_difference_in_changes_between_members_as_percent_of_their_mean_size": 16.4}, "optB88-vdW against r²SCAN+rVV10": {"on_each_member's_sign": {"agree": 2, "disagree": 0}, "on_each_pair's_order": {"agree": 1, "disagree": 0}, "mean_difference": 0.39, "mean_absolute_difference_as_percent_of_the_mean_size": 16.4, "mean_absolute_difference_in_changes_between_members_as_percent_of_their_mean_size": 7.3}}}]}